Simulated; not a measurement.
{"reaction": "MoCl5 + HBr → MoBrCl4 + HCl", "what": "Protolysis in the gas: the Br of HBr takes the place of Cl on Mo, and that leaves with its H.", "about": "One reaction of two uncharged molecules in the gas. The first is a precursor for atomic layer or chemical vapour deposition, a fragment of one or the product of its earlier exchanges, and the other a co-reactant, etchant, by-product or radical that it may meet. Such reactions run where doses overlap, and are only analogues of those on a surface. The reaction was listed by rule, so the same pair may react faster in another way, and its molecules may never have been made. Each is taken as a monomer, though some, such as BH3 and many of Al's, dimerise. Formulas show which atoms are joined, and no multiple bonds.", "method": {"program": "PySCF 2.15.1, in Gaussian basis sets with density fitting. Elements beyond Kr have scalar-relativistic core potentials, and lighter ones no relativity.", "search": "The learned potential OrbMol-v2 searched each molecule's shapes, conformers and spins. It sought the path from random guesses with the bonds half made, and by drawing the free molecules together, and followed each saddle down on both sides. Isomers of one complex are taken to interconvert freely.", "structures": "The lowest few forms of each molecule and the lowest path's saddles were relaxed in ωB97X-D3(BJ), in def2-TZVP with def2-SVP on C and H. So were that path's intermediates, and the reactants' complex and the deepest one where the potential binds them by over 34 kJ/mol, in one whole spin. That functional also gave the harmonic vibrations (by finite differences), the dipoles, the Mayer bond orders and the Hirshfeld charges, whose free atoms are spherical, spin-restricted Hartree–Fock ones.", "energies": "Single points on those structures in def2-TZVPD, with no counterpoise correction. ωB97M-V is the main method, and each molecule has the spin that is lowest in it. Open shells are unrestricted, and so is a singlet saddle, pair's complex or molecule with a partly filled d shell, where ωB97X-D3(BJ) finds that lower. Those states were tested for stability only in that functional, from which the others start. The d⁰ molecules of Cr, Ru and Os were tested too, unless a doubt says otherwise, but are taken as open shells only where all four functionals prefer that by 8 kJ/mol or more, since exact exchange favours it. Other singlet molecules are restricted and untested. r²SCAN has no exact exchange, and usually puts barriers too low. Spin–orbit coupling is left out, but for the levels of free O, OH and halogen atoms, which are from separate first-order PBE0 runs in our DFT code.", "CCSD(T)": "On restricted Hartree–Fock orbitals with a frozen core, in def2-TZVPP, plus MP2's change on going to def2-QZVPP. It isn't extrapolated to a complete basis. Transition metals' outer s and p shells, and the d shells of Ga to Br and In to I, are correlated in these valence bases with no counterpoise correction, which overbinds their saddles and complexes (by up to 26 kJ/mol, or 39%, in a few tests in MP2).", "thermal_terms": "Ideal gases at 1 bar, of rigid rotors with unscaled harmonic vibrations, each in one conformer. The entropy of modes under about 100 cm⁻¹ is damped by Grimme's formula. All the methods share these terms.", "rates": "Transition-state theory from the free reactants over each saddle, with Eckart's tunnelling. That is in series with their meeting, as hard spheres 5 Å across, and with the products' parting, by detailed balance with such a meeting (or for a single product, with its falling apart at kT/h). They're forward rates, in the limit of high pressure, with any complex in a steady state. An error of 10 kJ/mol changes one eightfold at 300 °C. The shared entropies' error can be tenfold too, and isn't in the spread."}, "known_errors": ["Against measurements on small molecules, ωB97M-V missed three of our five marks. Its reaction enthalpies are off by 7 kJ/mol on average (8%) in 27 cases with no transition metal, which passed, and by 20 (24%) in 14 with one, which missed. Its 16 rates of abstraction are off threefold on average, which passed. Its 12 other rates are off twentyfold, and their changes between like cases by 106%, which missed. The worst are its only two of transition metals: Ti(NMe2)4 with NH3 is ten million times too slow, for no known reason, and Fe(CO)4 with H2, which changes spin, 20,000 times too fast. Its 20 activation energies are off by 7 kJ/mol (42%), which missed. In that order CCSD(T), which lacks that Ti case, is off by 6%, 16%, elevenfold, eightfold and 21%. Four more cases have no calculated rate. Nearly all the rates are of silanes and germanes, and none is of Mo, W, Ru, Rh or Ir, nor of an exchange between centres, a silylation, an addition to an oxo or a transfer of O.", "In 47 random cases with a rate, most of them small, a separate search from other random starts gave one over ten times higher in 1 (2%), by 300,000 times, and over ten times lower in 2.", "DFT refines only the potential's lowest saddle for a stage, unless that fails. "], "molecules": {"MoCl5": {"spin": "doublet", "reacting_bonds": ["Mo–Cl 2.28 Å, order 1.13"], "charges_e": ["Mo +0.65"], "dipole_D": 1.23, "symmetry_number": 2}, "HBr": {"spin": "singlet", "reacting_bonds": ["H–Br 1.42 Å, order 0.99"], "dipole_D": 0.95, "symmetry_number": 1}, "MoBrCl4": {"spin": "doublet", "reacting_bonds": ["Mo–Br 2.37 Å, order 1.18"], "charges_e": ["Mo +0.63"], "dipole_D": 1.0, "symmetry_number": 1}, "HCl": {"spin": "singlet", "reacting_bonds": ["H–Cl 1.28 Å, order 0.99"], "dipole_D": 1.26, "symmetry_number": 1}}, "reaction_enthalpy_at_298_K_kJ_mol": {"ωB97M-V": -6.0, "PW6B95-D3(BJ)": -9.3, "PBE0-D3(BJ)": -8.7, "r²SCAN-D4": -5.7, "CCSD(T)": -10.7, "range": "5.0 kJ/mol, 62% of their mean size", "signs": "agree"}, "of_which_zero_point_kJ_mol": 0.6, "reaction_entropy_at_298_K_J_mol_K": 4.7, "ωB97M-V_reaction_free_energy_at_1_bar_kJ_mol": {"100 °C": -7.7, "200 °C": -8.1, "300 °C": -8.5, "400 °C": -8.8}, "paths": [{"whole_spin": "doublet", "tries": 192, "path": "The lowest found. A lower one may exist.", "stages": [{"saddle_between": "the reactants' complex and the products' complex, by descents in DFT", "imaginary_mode_cm-1": "559i", "enthalpy_over_the_free_reactants_at_298_K_kJ_mol": {"ωB97M-V": 20.4, "PW6B95-D3(BJ)": 11.2, "PBE0-D3(BJ)": 4.5, "r²SCAN-D4": 2.6, "CCSD(T)": 16.2, "range": "17.8 kJ/mol, 162% of their mean size", "signs": "agree"}, "of_which_zero_point_kJ_mol": -2.3, "entropy_at_298_K_J_mol_K": -153.9, "parting": ["Mo–Cl 2.51 Å, order 0.68", "H–Br 1.64 Å, order 0.53"], "forming": ["Mo–Br 2.71 Å, order 0.60", "H–Cl 1.63 Å, order 0.37"], "charge_on_the_first_reactants_atoms_e": 0.01, "spin_on_them": 0.98, "structure_Å": "Mo 0.00 0.00 0.00; Cl 1.36 1.14 -1.35; Cl 1.45 -0.33 1.65; Cl -1.57 -1.42 0.73; Cl -0.95 1.81 0.89; Cl 0.79 -1.98 -1.32; Br -1.54 -0.05 -2.23; H -0.43 -1.25 -2.14"}]}], "rates": {"°C": [100, 200, 300, 400], "log10_rate_constant_cm3_per_molecule_and_s": {"ωB97M-V": [-17.2, -16.4, -15.9, -15.5], "PW6B95-D3(BJ)": [-15.9, -15.4, -15.1, -14.8], "PBE0-D3(BJ)": [-15.0, -14.7, -14.5, -14.3], "r²SCAN-D4": [-14.7, -14.5, -14.3, -14.1], "CCSD(T)": [-16.6, -16.0, -15.5, -15.2], "range": [2.5, 1.9, 1.6, 1.4]}, "ωB97M-V_log10_chance_per_collision": [-7.7, -6.9, -6.4, -6.1], "ωB97M-V_limited_at_300_°C_by": "a saddle", "ωB97M-V_tunnelling_factor_at_the_highest_saddle": [1.2, 1.1, 1.1, 1.1]}, "run_times": ["search over shapes, conformers and spins, with the learned potential OrbMol-v2, 4 runs (2 to 6 atoms): 10 to 19 s each on 4 vCPUs (AMD EPYC, Intel Xeon).", "ωB97X-D3(BJ) relaxations and vibrations, and single points in four functionals, in PySCF, 2 runs (6 atoms): 1,621 to 2,973 s each on 16 vCPUs (AMD EPYC).", "ωB97X-D3(BJ) relaxations and vibrations, and single points in four functionals, in PySCF, 2 runs (2 atoms): 8 to 10 s each on 4 vCPUs (AMD EPYC).", "search for a reaction's path, with the learned potential OrbMol-v2, 2 runs (8 atoms): 255 to 261 s each on 16 vCPUs (AMD EPYC).", "ωB97X-D3(BJ) saddle search and vibrations, and single points in four functionals, in PySCF (8 atoms): 4,534 s on 8 vCPUs (AMD EPYC).", "CCSD(T) in a triple-zeta basis, and MP2 in that and a quadruple-zeta one, in PySCF (8 atoms): 8,085 s on 32 vCPUs (AMD EPYC).", "CCSD(T) in a triple-zeta basis, and MP2 in that and a quadruple-zeta one, in PySCF, 2 runs (6 atoms): 2,445 to 6,155 s each on 16 vCPUs (AMD EPYC).", "CCSD(T) in a triple-zeta basis, and MP2 in that and a quadruple-zeta one, in PySCF, 2 runs (2 atoms): 4 to 6 s each on 4 vCPUs (AMD EPYC)."]}